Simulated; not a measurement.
{"series": "Adsorption of Hacac on bixbyite In₂O₃(111)", "what_changes": "how the surface is ended", "about": "These values are gathered from the members' own records, and the series may have further members that aren't given here. A pair of members is compared in the methods that have both. The methods disagree on it if two put it in opposite orders, each by more than any stated margin, and it's otherwise too close to tell if one is within that margin. Signs are counted likewise. A percentage is null where the mean size is within the margin. Agreement between methods doesn't show that they're right.", "quantities": [{"quantity": "adsorption energy, in eV", "methods_and_checks": ["Plane-wave PAW DFT, with one adsorbate in a periodic slab's cell. A learned potential proposed the poses, r²SCAN+rVV10 relaxed the best, and the other functionals took its lowest structure, which they relaxed again on metals and left as it was elsewhere, so another form may be lower in them. Each value is for the lowest structure found in which the adsorbate stays whole, counted from the clean slab and the free adsorbate, and is negative for binding. A member that reacted in every start, or in effect in its lowest structure, is missing. Reactions weren't searched for and no barrier was calculated, so a member with no remark on a lower product may be only metastable too. Members can also differ in their cell, as each one's coverage shows, and unlike surfaces in their slab's thickness and in how fully they're ended."], "members": [{"member": "bare bixbyite In₂O₃(111)", "note": "0.6 per nm²; C bonded to the surface's O at 1.44 Å; the search also met a lower product of a reaction, at -2.73 eV in r²SCAN+rVV10", "r²SCAN+rVV10": -1.83, "rev-vdW-DF2": -1.3, "RPBE-D3": -0.91, "HSE06-D3": -1.91, "ωB97M-V": -2.07}, {"member": "fluorinated bixbyite In₂O₃(111), with 3.4 bridging F per nm²", "note": "0.6 per nm²; O bonded to the surface's In at 2.31 Å, hydrogen-bonded, with 1 In–F bond of the slab opened; the search also met a lower product of a reaction, at -1.91 eV in r²SCAN+rVV10; its class is unchecked against measurements", "r²SCAN+rVV10": -1.76, "rev-vdW-DF2": -1.41, "RPBE-D3": -1.23, "HSE06-D3": -1.73, "ωB97M-V": -1.77}, {"member": "fluorinated bixbyite In₂O₃(111), with 10.1 F per nm²", "note": "0.6 per nm²; O bonded to the surface's In at 2.26 Å; its class is unchecked against measurements", "r²SCAN+rVV10": -1.51, "rev-vdW-DF2": -1.18, "RPBE-D3": -0.86, "HSE06-D3": -1.31, "ωB97M-V": -1.48}, {"member": "hydroxylated bixbyite In₂O₃(111), with 3.4 bridging OH per nm²", "note": "0.6 per nm²; C bonded to the surface's O at 1.45 Å, with 2 In–O bonds of the slab opened; the search also met a lower product of a reaction, at -1.81 eV in r²SCAN+rVV10; its class is unchecked against measurements", "r²SCAN+rVV10": -1.32, "rev-vdW-DF2": -0.76, "RPBE-D3": -0.33, "HSE06-D3": -1.31, "ωB97M-V": -1.45}], "agreement": {"margin": 0.05, "all methods": {"on_each_member's_sign": {"agree": 4, "disagree": 0}, "on_each_pair's_order": {"agree": 3, "disagree": 1, "too_close_to_tell": 2}}, "rev-vdW-DF2 against r²SCAN+rVV10": {"on_each_member's_sign": {"agree": 4, "disagree": 0}, "on_each_pair's_order": {"agree": 5, "disagree": 1}, "mean_difference": 0.443, "mean_absolute_difference_as_percent_of_the_mean_size": 27.6, "mean_absolute_difference_in_changes_between_members_as_percent_of_their_mean_size": 48.9}, "RPBE-D3 against r²SCAN+rVV10": {"on_each_member's_sign": {"agree": 4, "disagree": 0}, "on_each_pair's_order": {"agree": 4, "disagree": 1, "too_close_to_tell": 1}, "mean_difference": 0.772, "mean_absolute_difference_as_percent_of_the_mean_size": 48.1, "mean_absolute_difference_in_changes_between_members_as_percent_of_their_mean_size": 92.7}, "HSE06-D3 against r²SCAN+rVV10": {"on_each_member's_sign": {"agree": 4, "disagree": 0}, "on_each_pair's_order": {"agree": 5, "disagree": 0, "too_close_to_tell": 1}, "mean_difference": 0.04, "mean_absolute_difference_as_percent_of_the_mean_size": 5.0, "mean_absolute_difference_in_changes_between_members_as_percent_of_their_mean_size": 48.3}, "ωB97M-V against r²SCAN+rVV10": {"on_each_member's_sign": {"agree": 4, "disagree": 0}, "on_each_pair's_order": {"agree": 5, "disagree": 0, "too_close_to_tell": 1}, "mean_difference": -0.0875, "mean_absolute_difference_as_percent_of_the_mean_size": 6.4, "mean_absolute_difference_in_changes_between_members_as_percent_of_their_mean_size": 52.2}}}]}